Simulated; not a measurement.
{"formula": "Ti6Al2O", "space_group": "P-3m1", "property": "Bader charges", "method": {"name": "r²SCAN, with Bader's analysis of the density", "program": "our DFT code", "known_error": "In our tests on over 100 crystals, our DFT code's and VASP's mean charges of an element differed by 0.01 e in the median, and by about 0.3 e at most, in perchlorates, where our DFT code's match a calculation with all the electrons."}, "notes": ["A Bader charge is not an oxidation state: in a salt it's usually smaller, and in an alloy it also counts how the atoms share the space.", "Our own script averages the atoms' charges, and gives any maximum of the density on a bond between two like atoms of a non-metal or metalloid to those atoms.", "Electrons between the atoms, as in an electride, count as an atom's unless the density has a maximum there."], "caution": "The crystal's structure or ground state is in some doubt; see the notes after the results.", "values": {"mean_charges_e": {"Ti": 0.66, "Al": -1.24, "O": -1.48}, "mean_basin_volumes_Å3": {"Ti": 13.5, "Al": 22.0, "O": 9.8}}, "structure": {"cell": {"a": 5.777, "c": 4.671}, "sites": [["Ti", "6i", 0.1696, 0.8304, 0.2627], ["Al", "2d", "1/3", "2/3", 0.7553], ["O", "1a", 0, 0, 0]], "relaxed_in": "r²SCAN", "starting_structure": "a guess, made by putting other elements into another crystal's structure, and relaxing or resizing it with learned potentials"}, "ground_state": {"method": "r²SCAN", "program": "our DFT code", "energy_above_hull_meV_per_atom": 0, "magnetic_order": "none"}, "notes_on_the_results": {"notes": ["The remaining notes are on the crystal's structure and ground state.", "Learned potentials relaxed some other structures of this formula and put them higher, and DFT didn't calculate them, so one may still be lower."]}, "run_times": {"this_property": ["Our DFT code, r²SCAN single point with Bader charges (9 atoms, 825 k-points): 30 s on 4 vCPUs (AMD EPYC)."]}}